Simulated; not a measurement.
{"formula": "Gd6RhCl10", "space_group": "P-1", "property": "effective masses", "method": {"name": "r²SCAN+rVV10 without spin–orbit coupling or phonons, as the bare bands' conductivity masses, averaged over each edge's carriers at 300 K", "program": "The DFT code and BoltzTraP2 26.3.1"}, "notes": ["A carrier's mass is the harmonic mean over directions.", "The distance to the next band is the least at one k-point, among the states within 0.1 eV of the edge.", "Spin–orbit coupling on its heavy atoms can change the masses markedly.", "The moments are held in their order, which a real crystal may have lost at 300 K. Another order, even of nearly the same energy, can halve or double a heavy mass.", "The remaining notes are on the crystal's structure and ground state.", "r²SCAN+rVV10 can choose the wrong magnetic order, or give one to a crystal that really has none."], "caution": "Some of these results are doubtful; see the notes after them.", "structure": {"cell": {"a": 7.123, "b": 8.847, "c": 8.781, "alpha": 110.52, "beta": 108.3, "gamma": 96.9}, "sites": [["Gd", "2i", 0.0185, 0.8937, 0.6872], ["Gd", "2i", 0.1391, 0.7465, 0.0535], ["Gd", "2i", 0.3918, 0.2057, 0.1625], ["Rh", "1a", 0, 0, 0], ["Cl", "2i", 0.0968, 0.8341, 0.3744], ["Cl", "2i", 0.1869, 0.6339, 0.7315], ["Cl", "2i", 0.2569, 0.4572, 0.0771], ["Cl", "2i", 0.3786, 0.2884, 0.4814], ["Cl", "2i", 0.4411, 0.0774, 0.8268]], "relaxed_in": "r²SCAN+rVV10", "starting_structure": "a guess, made by putting other elements into another crystal's structure, and relaxing or resizing it with learned potentials"}, "values": {"electron_mass_mₑ": 10, "electron_masses_by_direction_mₑ": {"at 8° from a": 5.6, "at 21° from [011]": 14, "at 15° from [01−1]": 26}, "electron_density_of_states_mass_mₑ": 8.3, "effective_density_of_conduction_states_at_300_K_per_cm3": 6e+20, "distance_to_the_next_conduction_band_of_its_spin_eV": 0.26, "hole_mass_mₑ": 2.7, "hole_masses_by_direction_mₑ": {"at 3° from b": 1.4, "at 7° from a": 2.8, "at 5° from the normal to the ab plane": 19}, "hole_density_of_states_mass_mₑ": 2.9, "effective_density_of_valence_states_at_300_K_per_cm3": 1.3e+20, "distance_to_the_next_valence_band_of_its_spin_eV": 0.25}, "ground_state": {"method": "r²SCAN+rVV10", "program": "dft", "energy_above_hull_meV_per_atom": 21, "magnetic_order": "antiferromagnetic"}, "notes_on_the_results": {"notes": ["The gap of these bands, 0.19 eV, is well under HSE06's, 0.54, but HSE06 can overstate the gaps of such compounds, so either may be the nearer.", "The magnetic cell is twice as large as the crystal's primitive cell. That folds the bands, so the next band can be the same one, brought from another wavevector.", "The remaining notes are on the crystal's structure and ground state.", "In r²SCAN+rVV10, a gap as narrow as this crystal's is often half the real one, or less."], "on_the_method": {"known_error": "We have no test on magnets or on bands as narrow as its electrons', whose masses depend strongly on the functional, and whose real carriers often hop as small polarons."}}, "run_times": {"this_property": ["r²SCAN+rVV10 single point with band energies, 6 runs (34 atoms, 126 k-points, spin-polarised): from 5.1 min (bands at 1 k-point) to 15 min (bands at 320 k-points) on 16 vCPUs, summing to 49 min.", "BoltzTraP2, band interpolation and Boltzmann transport (34 atoms, 24 bands, 362 irreducible k-points): 10 s on 4 vCPUs (Intel Xeon).", "Together these used 13 vCPU-hours."]}}